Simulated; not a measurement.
{"series": "Core-level shifts of Li in rock-salt MgO", "what_changes": "its site, its partner and the charge", "about": "These values are gathered from the members' own records, and the series may have further members that aren't given here. A pair of members is compared in the methods that have both. The methods disagree on it if two put it in opposite orders, each by more than any stated margin, and it's otherwise too close to tell if one is within that margin. Signs are counted likewise. A percentage is null where the mean size is within the margin. Agreement between methods doesn't show that they're right.", "quantities": [{"quantity": "its Li 1s shift, against the line of Li_Mg(-1) in the same crystal, in eV", "methods_and_checks": ["Each is a ΔSCF shift in VASP, with a whole core hole, on r²SCAN's structure in a cell of 160 sites, and is positive for a higher binding energy. A small v is a vacancy. This method missed its lab check: r²SCAN's shifts of hosts' atoms were a mean 56% off those measured for the same bonds at surfaces, at interfaces and in films, mostly too large at charged defects and too small at neutral ones, and its shifts of guests were 89% off. That of Si–H in silicon had the wrong sign, and no metal's line was checked."], "members": [{"member": "Al_Mg–Li_Mg(0)", "note": "The Li has 6 O at 2.13 to 2.18 Å.", "r²SCAN": 0.39, "HSE06": 0.38, "PBEsol": 0.38}, {"member": "B_Mg–Li_Mg(0)", "note": "The Li has 6 O at 2.00 to 2.24 Å and 1 B at 2.43 Å.", "r²SCAN": 0.64, "HSE06": 0.62, "PBEsol": 0.62}, {"member": "F_O–Li_Mg(0)", "note": "The Li has 5 O at 2.00 to 2.16 Å and 1 F at 2.34 Å.", "r²SCAN": 0.62, "HSE06": 0.62, "PBEsol": 0.62}, {"member": "Ga_Mg–Li_Mg(0)", "note": "The Li has 6 O at 2.12 to 2.19 Å.", "r²SCAN": 0.41, "HSE06": 0.4, "PBEsol": 0.4}, {"member": "Li_Mg–H_i(0)", "note": "The Li has 1 H at 1.74 Å and 5 O at 1.85 to 2.31 Å.", "r²SCAN": 0.56, "HSE06": 0.54, "PBEsol": 0.55}, {"member": "Li_Mg–Sc_Mg(0)", "note": "The Li has 6 O at 2.09 to 2.24 Å.", "r²SCAN": 0.45, "HSE06": 0.44, "PBEsol": 0.44}, {"member": "Li_Mg–Ti_Mg(+1)", "note": "The Li has 6 O at 2.06 to 2.25 Å.", "r²SCAN": 0.85, "HSE06": 0.84, "PBEsol": 0.83}, {"member": "Li_Mg–v_O(+1)", "note": "The Li has 5 O at 1.92 to 2.15 Å.", "r²SCAN": 0.92, "HSE06": 0.93, "PBEsol": 0.91}, {"member": "Li_Mg–v_O(-1)", "note": "The Li has 5 O at 2.08 to 2.17 Å.", "r²SCAN": -0.35, "HSE06": -0.34, "PBEsol": -0.3}], "agreement": {"margin": 0.1, "all methods": {"on_each_member's_sign": {"agree": 9, "disagree": 0}, "on_each_pair's_order": {"agree": 28, "disagree": 0, "too_close_to_tell": 8}}, "HSE06 against r²SCAN": {"on_each_member's_sign": {"agree": 9, "disagree": 0}, "on_each_pair's_order": {"agree": 28, "disagree": 0, "too_close_to_tell": 8}, "mean_difference": -0.00667, "mean_absolute_difference_as_percent_of_the_mean_size": 1.9, "mean_absolute_difference_in_changes_between_members_as_percent_of_their_mean_size": 3.2}, "PBEsol against r²SCAN": {"on_each_member's_sign": {"agree": 9, "disagree": 0}, "on_each_pair's_order": {"agree": 29, "disagree": 0, "too_close_to_tell": 7}, "mean_difference": -0.00444, "mean_absolute_difference_as_percent_of_the_mean_size": 2.7, "mean_absolute_difference_in_changes_between_members_as_percent_of_their_mean_size": 4.8}}}]}